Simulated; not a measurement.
{"formula": "RbLiCmO3", "space_group": "Cmcm", "property": "plasma frequency and Fermi velocity", "method": {"name": "r²SCAN", "program": "The DFT code and BoltzTraP2 26.3.1", "known_error": "In our tests on 28 metals, its plasma frequencies missed the measured ones by 13% in the median and were mostly too high, most of all in the magnets Fe and FeSn, at 1.7 and 2.6 times the measured."}, "notes": ["BoltzTraP2 interpolated the bands from 886 irreducible k-points. The sums over the Fermi surface are at 300 K, without spin–orbit coupling, averaged over magnetic domains. The plasma frequency is Drude's, unscreened. All electrons are taken to have one mean free path λ, which isn't calculated. Correlations that make electrons heavier are left out.", "In reality an actinide's 5f bands are much changed by spin–orbit coupling and by correlation, which are left out, so these figures are only a rough guide wherever those bands reach the Fermi level.", "These are the figures of the magnetic order that is given, and can change much with that order.", "The remaining notes are on the crystal's structure and ground state.", "Nearly all the compounds of Cm from which the hull is built are copies of like elements' compounds, so a missing competing phase is likelier than usual.", "A partly filled 5f shell has several states in r²SCAN, and a calculation can end in one that is up to 0.1 eV per atom above the lowest, with another gap and another ranking of the magnetic orders.", "The ground state's moments on curium are the spins alone, without the orbital moments that spin–orbit coupling brings. The real moments on curium, and their order, may be quite different, or they may vanish.", "r²SCAN can choose the wrong magnetic order in a metal."], "caution": "Some of these results are doubtful; see the notes after them.", "structure": {"cell": {"a": 3.526, "b": 12.184, "c": 8.982}, "sites": [["Rb", "4c", 0, 0.2666, 0.25], ["Li", "4c", 0, 0.5422, 0.25], ["Cm", "4a", 0, 0, 0], ["O", "4c", 0, 0.9665, 0.25], ["O", "8f", 0, 0.393, 0.5559]], "relaxed_in": "r²SCAN", "starting_structure": "a guess, made by putting other elements into another crystal's structure, with its cell estimated from like compounds, by learned potentials and a fit to DFT's volumes"}, "values": {"plasma_frequency_eV": 1.4, "rms_fermi_velocity_1e5_m_per_s": 2.18, "resistivity_times_mean_free_path_1e-16_ohm_m2": 65.8, "lowest_plasma_frequency_eV": 0.47, "highest_plasma_frequency_eV": 2.17, "resistivity_times_mean_free_path_along_best_axis_1e-16_ohm_m2": 34.1, "resistivity_times_mean_free_path_along_worst_axis_1e-16_ohm_m2": 265, "spin_polarisation_of_current_percent": 100}, "ground_state": {"method": "r²SCAN", "program": "dft", "energy_above_hull_meV_per_atom": 0, "magnetic_order": "ferromagnetic", "kind_of_order_is_decided_in_this_method": false}, "notes_on_the_results": {"notes": ["The plasma frequency is 2.17 eV along c, 0.98 along a and 0.47 along b, with a root mean square of 1.40.", "The resistivity times λ is 34.1 × 10⁻¹⁶ Ω m² along c, 80.2 along a and 265 along b, with a harmonic mean of 65.8.", "The mean plasma frequency is 1.40 eV for the majority spin and 0.00 eV for the minority spin, which add in squares. In these sums the two spins have 0.25 and 0.00 states per eV and atom. With one relaxation time, the current's spin polarisation is 100%, in favour of the majority spin.", "In this method it has few carriers, whose number rests on a slight overlap of the bands, so these figures are only rough.", "The remaining notes are on the crystal's structure and ground state.", "The magnetic order is undecided, since an order that lay near or below parallel spins in rougher runs has no final run on this structure.", "The gap depends on the magnetic order: on the k-points of the final runs in r²SCAN, an order with opposed spins at +7.0 meV per Cm has a gap of about 0.4 eV, where the given order has none.", "A distortion to a lower symmetry strains the crystal by up to 1.3% and shifts atoms by up to 0.08 Å, which is averaged out in the structure that is given.", "r²SCAN puts the filled 5f levels of curium too high and the empty ones too low, which can close a gap, and then makes its magnetic order unreliable. Such salts are usually insulators, so the real crystal may well have a gap."]}, "run_times": {"this_property": ["r²SCAN single point with band energies, 6 runs (12 atoms, 448 k-points, spin-polarised): from 47 s (bands at 133 k-points) to 5.1 min (bands at 443 k-points) on 16 vCPUs (Intel Xeon), summing to 13 min.", "BoltzTraP2, band interpolation and Boltzmann transport, 3 runs (12 atoms, 5 bands): from 3 s (133 irreducible k-points) to 7 s (886 irreducible k-points) on 4 vCPUs, summing to 13 s.", "Together these used 3.6 vCPU-hours."]}}